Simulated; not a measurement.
{"formula": "RbSr2SbO5", "space_group": "Immm", "property": "band gap", "method": {"name": "HSE06, without phonons or spin–orbit coupling, but for the values that name the coupling", "program": "dft", "known_error": "In our tests on crystals other than halides to which it gave 4 to 6 eV, HSE06 missed 14 measured band gaps by 0.4 eV on average, nearly always too narrow, and 28 edges of absorption by as much, either way."}, "notes": ["The change that spin–orbit coupling makes to the gap is from HSE06 made self-consistent with it.", "Coordinates of k are in the reciprocal axes of the conventional cell."], "structure": {"cell": {"a": 4.056, "b": 6.274, "c": 11.362}, "sites": [["Rb", "2a", 0, 0, 0], ["Sr", "4j", 0.5, 0, 0.2752], ["Sb", "2c", 0.5, 0.5, 0], ["O", "2d", 0.5, 0, 0.5], ["O", "8l", 0, 0.214, 0.3703]], "relaxed_in": "r²SCAN", "starting_structure": "a guess, made by putting other elements into another crystal's structure, and relaxing or resizing it with learned potentials"}, "values": {"band_gap_eV": 4.25, "gap_type": "indirect", "valence_top_at": "zone-boundary point k = (0.5, 0, 0.5)", "conduction_bottom_at": "Γ", "least_direct_gap_eV": 4.33, "least_direct_gap_at": "Γ", "band_gap_with_spin_orbit_eV": 4.25, "least_direct_gap_with_spin_orbit_eV": 4.33}, "ground_state": {"method": "r²SCAN", "program": "dft", "energy_above_hull_meV_per_atom": 0, "band_gap_eV": 3.24, "band_gap_with_spin_orbit_eV": 3.25, "magnetic_order": "none"}, "run_times": {"this_property": ["HSE06 single point with band energies, 2 runs (9 atoms): 6 s (32 k-points, bands at 2 k-points) and 11 s (45 k-points, bands at 6 k-points) on 16 vCPUs.", "HSE06+SOC single point with band energies (9 atoms, 32 k-points, bands at 2 k-points): 31 s on 16 vCPUs (Intel Xeon).", "Together these used 13 vCPU-minutes."]}}